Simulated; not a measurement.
{"property": "how strain changes a point defect's energies", "host": "orthorhombic Si2N2O", "formula": "Si2N2O", "defect": "O on a site of N", "symbol": "O_N", "method": "Plane-wave PAW DFT, in a supercell of 160 sites with one k-point away from Γ, Gaussian smearing of 0.01 eV and no symmetry, at 0 K and without vibrations, dispersion or spin–orbit coupling. Each charge starts from its own lowest site, structure and spin, which a search of many sites, rebonded shapes and random moves had found in r²SCAN and HSE06, without strain and with an older build. HSE06 relaxed the atoms to 0.005 eV/Å without strain, and to 0.01 at each strain of the series. DD-r²SCAN and r²SCAN each moved the atoms again, without strain. Each method has its own lattice and elastic constants, and its cutoff's middle is 510 eV in HSE06, 570 eV in DD-r²SCAN and 570 eV in r²SCAN. DD-r²SCAN is a dielectric-dependent global hybrid on r²SCAN, whose 31.1% of exact exchange is the inverse of r²SCAN's optical permittivity. Each relaxed cell was searched for lower electronic states. A strained one starts from the unstrained structure and magnetic order, so another form may come lower under strain. Dipoles come from the stress less the perfect supercell's, averaged over the defect's own symmetry. Charged formation energies have Kumagai and Oba's correction, with r²SCAN's static permittivity and its slope in the strain. Their dipoles take the band edge's own slope, in place of the program's estimated offset.", "known_error": "Against measurements, and as a share of their mean size, HSE06 missed the volumes of 12 dopants in Si, Ge, GaAs and diamond by 20% on average, the pressure shifts of 16 levels in Si, Ge, GaAs and InP by 19%, and the traceless dipoles of 6 defects in Si and diamond by 26%, with every clear sign right. Most of those levels' shifts are largely the band's own. No other host was checked, and so no oxide or nitride.", "definitions": "Strain and stress are positive in tension. The conventional cell's a lies along x and its b in the plane of x and y, and tensors are listed as xx, yy, zz, yz, xz and xy. The elastic dipole is minus the formation energy's slope in the strain, with the atoms' chemical potentials fixed. The relaxation volume is that energy's slope in the pressure, where 1 Å³ is 6.24 meV/GPa. It's the crystal's change of volume at a fixed number of sites. An atom's listed neighbours are only its nearest, and may leave out bonds that are over about a tenth longer. A charged defect's values depend on where its electrons go, and have the Fermi level tied to the valence band's top unless they name the conduction band. Where a strain splits either edge, dipoles and slopes take its mean, while the series takes the highest valence state and the lowest conduction one. Under biaxial strain the crystal is a film on the named plane with a free face, and under uniaxial stress a bar along the named direction with free sides, both by linear elasticity. The values hold only for the printed form and its copies under the host's symmetry. Any form on an unlike site or along an unlike bond wasn't strained, though it can lie close in energy and have slopes of the other sign.", "notes": ["By the search it can also take the charge -3, at which it wasn't strained."], "host_crystal": {"space_group": "Cmc2_1", "a_b_c_Å": {"HSE06": [8.887, 5.506, 4.857], "DD-r²SCAN": [8.832, 5.474, 4.829], "r²SCAN": [8.885, 5.501, 4.856]}, "volume_per_atom_Å3": {"HSE06": 11.88, "DD-r²SCAN": 11.67, "r²SCAN": 11.87}, "bulk_modulus_GPa": {"HSE06": 143, "DD-r²SCAN": 147, "r²SCAN": 134}, "elastic_constants_in_HSE06_GPa": {"C11": 337, "C12": 91, "C13": 59, "C22": 260, "C23": 39, "C33": 337, "C44": 143, "C55": 64, "C66": 80}, "band_gap_eV": {"HSE06": 6.59, "DD-r²SCAN": 8.2, "r²SCAN": 5.63}, "gap_under_pressure_meV_per_GPa": {"HSE06": 57.8, "DD-r²SCAN": 63.2, "r²SCAN": 66.4}, "dipole_to_add_per_unit_charge_for_the_conduction_band_in_HSE06_eV": [11.1, 5.8, 9.1, 0.0, 0.0, 0.0]}, "states": [{"charge": 1, "net_spin_μB": 0, "structure_in_HSE06": {"point_group_within_0.1_Å": "1", "in_words": "One O has 3 Si at 1.77 to 1.80 Å, and lies on a site of N, which in the perfect crystal has 3 neighbours at a mean 1.72 Å.", "nearest_atoms_Å": ["O 0.00 0.00 0.00", "Si 0.43 0.16 -1.71", "Si -0.91 1.31 0.80", "Si 0.43 -1.55 0.80"]}, "Bader_charges_and_volumes_in_HSE06": "O -1.71 e and 14.4 Å³; the perfect host's N -2.39 e and 17.4 Å³; the perfect host's O -1.69 e and 17.7 Å³; the perfect host's Si +3.24 e and 3.0 Å³", "elastic_dipole_eV": {"HSE06": [-4.7, -3.5, -5.0, 0.2, 1.2, 1.9], "DD-r²SCAN": [-5.2, -3.8, -5.3, 0.2, 1.2, 2.0], "r²SCAN": [-4.7, -3.8, -5.1, 0.2, 1.2, 1.9]}, "relaxation_volume_Å3": {"HSE06": -4.8, "DD-r²SCAN": -5.1, "r²SCAN": -5.3}, "relaxation_volume_with_the_Fermi_level_at_the_conduction_band_Å3": {"HSE06": 4.5, "DD-r²SCAN": 5.1, "r²SCAN": 5.3}, "slopes_of_the_formation_energy": {"meV_per_%_of_biaxial_strain": {"(0 0 1)": {"HSE06": 67, "DD-r²SCAN": 76, "r²SCAN": 73}}, "meV_per_%_of_strain_under_uniaxial_stress": {"[1 0 0]": {"HSE06": 28, "DD-r²SCAN": 33, "r²SCAN": 29}}}}, {"charge": -1, "net_spin_μB": 0, "structure_in_HSE06": {"point_group_within_0.1_Å": "1", "in_words": "One O lies between the sites, with 2 Si at 1.58 to 1.70 Å. One O lies between the sites, with 2 Si at 1.62 to 1.65 Å. A site of N, which in the perfect crystal has 3 neighbours at a mean 1.72 Å, is empty, with 1 Si at 1.43 Å, 1 Si at 1.63 Å and 1 Si at 2.17 Å from its middle. A site of O, which in the perfect crystal has 2 neighbours at a mean 1.62 Å, is empty, with 1 Si at 1.29 Å and 1 Si at 1.68 Å from its middle. The host's other largest moves are Si by 0.49 Å and Si by 0.31 Å.", "nearest_atoms_Å": ["O -0.23 -0.61 -0.43", "O 0.90 1.24 0.62", "Si -0.60 0.62 0.49", "Si -0.95 -1.45 -1.71", "Si -2.20 -2.50 0.19", "Si 2.29 0.38 0.47"]}, "Bader_charges_and_volumes_in_HSE06": "O -1.71 e and 14.0 Å³; O -1.68 e and 17.0 Å³", "elastic_dipole_eV": {"HSE06": [5.6, 5.4, -7.1, 6.3, 2.8, 3.5], "DD-r²SCAN": [6.2, 5.6, -7.5, 6.5, 3.0, 3.8], "r²SCAN": [6.1, 6.0, -6.6, 6.3, 2.8, 3.6]}, "relaxation_volume_Å3": {"HSE06": 1.4, "DD-r²SCAN": 1.6, "r²SCAN": 2.4}, "relaxation_volume_with_the_Fermi_level_at_the_conduction_band_Å3": {"HSE06": -7.9, "DD-r²SCAN": -8.5, "r²SCAN": -8.2}, "slopes_of_the_formation_energy": {"meV_per_%_of_biaxial_strain": {"(0 0 1)": {"HSE06": -130, "DD-r²SCAN": -138, "r²SCAN": -137}}, "meV_per_%_of_strain_under_uniaxial_stress": {"[1 0 0]": {"HSE06": -48, "DD-r²SCAN": -54, "r²SCAN": -51}}}}], "levels": [{"transition": "(+1/-1)", "above_the_valence_band_eV": {"HSE06": 4.53, "DD-r²SCAN": 5.57, "r²SCAN": 3.88}, "growth_of_its_distance_from_the_valence_band_meV_per_GPa": {"HSE06": 19, "DD-r²SCAN": 21, "r²SCAN": 24}, "growth_of_its_distance_from_the_conduction_band_meV_per_GPa": {"HSE06": 39, "DD-r²SCAN": 42, "r²SCAN": 42}}], "agreement_of_the_methods": "Each of the defect's volumes and slopes has 3 methods. Of the 10 that aren't close to zero, they agree on every sign, and their range is a median 11% of the largest size. They agree on the order of the charges' volumes.", "series_in_HSE06": {"hydrostatic_pressure": {"volume_change_%": [-1.5, 0.0, 1.5], "pressure_GPa": [2.08, 0.0, -2.21], "band_gap_eV": [6.716, 6.587, 6.467], "charge_+1": {"change_in_formation_energy_meV": [-67, 0, 58], "the_same_at_the_conduction_band_meV": [62, 0, -62], "mean_distance_from_O_to_its_3_nearest_Si_Å": [1.775, 1.783, 1.792]}, "charge_-1": {"change_in_formation_energy_meV": [22, 0, -18], "mean_distance_from_O_to_its_2_nearest_Si_Å": [1.637, 1.637, 1.637]}, "(+1/-1)_above_the_valence_band_eV": [4.571, 4.527, 4.489]}, "biaxial_strain_on_(0 0 1)": {"strain_%": [-2.0, -1.0, 0.0, 1.0, 2.0], "stress_GPa": [-6.86, -3.59, 0.0, 3.87, 7.85], "volume_change_per_unit_strain": 1.71, "band_gap_eV": [6.892, 6.735, 6.587, 6.447, 6.306], "rise_of_the_valence_top_beyond_its_mean_slope_meV": [-27, -7, 0, -6, -22], "charge_+1": {"change_in_formation_energy_meV": [-167, -75, 0, 56, 95], "the_same_at_the_conduction_band_meV": [138, 73, 0, -85, -186], "mean_distance_from_O_to_its_3_nearest_Si_Å": [1.769, 1.775, 1.783, 1.792, 1.803]}, "charge_-1": {"change_in_formation_energy_meV": [282, 135, 0, -131, -271], "mean_distance_from_O_to_its_2_nearest_Si_Å": [1.638, 1.638, 1.637, 1.637, 1.637]}, "(+1/-1)_above_the_valence_band_eV": [4.752, 4.632, 4.527, 4.434, 4.344]}, "uniaxial_stress_along_[1 0 0]": {"strain_%": [-1.0, 0.0, 1.0], "stress_GPa": [-2.97, 0.0, 3.0], "volume_change_per_unit_strain": 0.53, "band_gap_eV": [6.659, 6.587, 6.501], "charge_+1": {"change_in_formation_energy_meV": [-28, 0, 28], "the_same_at_the_conduction_band_meV": [44, 0, -58], "mean_distance_from_O_to_its_3_nearest_Si_Å": [1.781, 1.783, 1.785]}, "charge_-1": {"change_in_formation_energy_meV": [44, 0, -51], "mean_distance_from_O_to_its_2_nearest_Si_Å": [1.636, 1.637, 1.639]}, "(+1/-1)_above_the_valence_band_eV": [4.563, 4.527, 4.488]}}, "run_times": ["HSE06 relaxation and search for lower states of the perfect supercell, in the DFT code (160 atoms): 24 s on one H200.", "HSE06 relaxation and search for lower states, in the DFT code, 2 runs (160 atoms): 24 to 28 s each on one H200.", "HSE06 relaxations and searches for lower states under strain of the perfect supercell, in the DFT code, 3 runs (160 atoms): 44 to 80 s each on one H200.", "HSE06 relaxations and searches for lower states under strain, in the DFT code, 2 runs (160 atoms): 153 to 183 s each on one H200.", "DD-r²SCAN relaxation and search for lower states of the perfect supercell, in the DFT code (160 atoms): 47 s on one H200.", "DD-r²SCAN relaxation and search for lower states, in the DFT code, 2 runs (160 atoms): 36 to 43 s each on one H200.", "r²SCAN relaxation and search for lower states of the perfect supercell, in the DFT code (160 atoms): 101 s on 8 vCPUs (AMD EPYC).", "r²SCAN relaxation and search for lower states, in the DFT code, 2 runs (160 atoms): 143 to 158 s each on 8 vCPUs (AMD EPYC)."]}